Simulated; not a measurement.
{"formula": "Hf2Mn2Ga", "space_group": "P4/mbm", "property": "Bader charges", "method": {"name": "r²SCAN, with Bader's analysis of the density", "program": "our DFT code", "known_error": "In our tests on over 100 crystals, our DFT code's and VASP's mean charges of an element differed by 0.01 e in the median, and by about 0.3 e at most, in perchlorates, where our DFT code's match a calculation with all the electrons."}, "notes": ["A Bader charge is not an oxidation state: in a salt it's usually smaller, and in an alloy it also counts how the atoms share the space.", "Our own script averages the atoms' charges, and gives any maximum of the density on a bond between two like atoms of a non-metal or metalloid to those atoms.", "Electrons between the atoms, as in an electride, count as an atom's unless the density has a maximum there.", "The values leave out spin–orbit coupling.", "The remaining notes are on the crystal's structure and ground state.", "r²SCAN can give a metal moments that are too large, or that the real one lacks, and can choose the wrong order.", "r²SCAN's large moments on Mn made several metals' volumes over 5% too large in our tests."], "structure": {"cell": {"a": 6.827, "c": 3.689}, "sites": [["Hf", "4g", 0.17, 0.67, 0], ["Mn", "4h", 0.3697, 0.8697, 0.5], ["Ga", "2b", 0, 0, 0.5]], "relaxed_in": "r²SCAN", "starting_structure": "a guess, made by putting other elements into a known structure and scaling its cell"}, "values": {"mean_charges_e": {"Hf": 1.19, "Mn": -0.81, "Ga": -0.76}, "mean_basin_volumes_Å3": {"Hf": 15.8, "Mn": 17.0, "Ga": 20.3}}, "ground_state": {"method": "r²SCAN", "program": "our DFT code", "energy_above_hull_meV_per_atom": 184, "magnetic_order": "ferromagnetic"}, "run_times": {"this_property": ["Our DFT code, r²SCAN single point with Bader charges (10 atoms, 504 k-points, spin-polarised): 2.6 min on 4 vCPUs (Intel Xeon)."]}}